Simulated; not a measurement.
{"property": "how strain changes a point defect's energies", "host": "quartz-type GeO2", "formula": "GeO2", "defect": "Y on a site of Ge", "symbol": "Y_Ge", "method": "Plane-wave PAW DFT, in a supercell of 126 sites with one k-point away from Γ, Gaussian smearing of 0.01 eV and no symmetry, at 0 K and without vibrations, dispersion or spin–orbit coupling. Each charge starts from its own lowest site, structure and spin, which a search of many sites, rebonded shapes and random moves had found in r²SCAN and HSE06, without strain and with an older build. HSE06 relaxed the atoms to 0.005 eV/Å without strain, and to 0.01 at each strain of the series. DD-r²SCAN and r²SCAN each moved the atoms again, without strain. Each method has its own lattice and elastic constants, and its cutoff's middle is 510 eV in HSE06, 570 eV in DD-r²SCAN and 570 eV in r²SCAN. DD-r²SCAN is a dielectric-dependent global hybrid on r²SCAN, whose 33.9% of exact exchange is the inverse of r²SCAN's optical permittivity. Each relaxed cell was searched for lower electronic states. A strained one starts from the unstrained structure and magnetic order, so another form may come lower under strain. Dipoles come from the stress less the perfect supercell's, averaged over the defect's own symmetry. Charged formation energies have Kumagai and Oba's correction, with r²SCAN's static permittivity and its slope in the strain. Their dipoles take the band edge's own slope, in place of the program's estimated offset.", "known_error": "Against measurements, and as a share of their mean size, HSE06 missed the volumes of 12 dopants in Si, Ge, GaAs and diamond by 20% on average, the pressure shifts of 16 levels in Si, Ge, GaAs and InP by 19%, and the traceless dipoles of 6 defects in Si and diamond by 26%, with every clear sign right. Most of those levels' shifts are largely the band's own. No other host was checked, and so no oxide or nitride.", "definitions": "Strain and stress are positive in tension. The conventional cell's a lies along x and its b in the plane of x and y, and tensors are listed as xx, yy, zz, yz, xz and xy. The elastic dipole is minus the formation energy's slope in the strain, with the atoms' chemical potentials fixed. The relaxation volume is that energy's slope in the pressure, where 1 Å³ is 6.24 meV/GPa. It's the crystal's change of volume at a fixed number of sites. An atom's listed neighbours are only its nearest, and may leave out bonds that are over about a tenth longer. A charged defect's values depend on where its electrons go, and have the Fermi level tied to the valence band's top unless they name the conduction band. Where a strain splits either edge, dipoles and slopes take its mean, while the series takes the highest valence state and the lowest conduction one. Under biaxial strain the crystal is a film on the named plane with a free face, and under uniaxial stress a bar along the named direction with free sides, both by linear elasticity. Slopes are for the printed orientation under each equivalent plane or direction. The series takes at each sign the one that lowers the energy most, as if the defect could turn. The values hold only for the printed form and its copies under the host's symmetry. Any form on an unlike site or along an unlike bond wasn't strained, though it can lie close in energy and have slopes of the other sign.", "notes": ["By the search it can also take the charge 0, +1 and +2, at which it wasn't strained."], "host_crystal": {"space_group": "P3_121", "a_b_c_Å": {"HSE06": [5.066, 5.066, 5.698], "DD-r²SCAN": [4.996, 4.996, 5.633], "r²SCAN": [4.987, 4.987, 5.675]}, "volume_per_atom_Å3": {"HSE06": 14.07, "DD-r²SCAN": 13.53, "r²SCAN": 13.58}, "bulk_modulus_GPa": {"HSE06": 37, "DD-r²SCAN": 39, "r²SCAN": 40}, "elastic_constants_in_HSE06_GPa": {"C11": 62, "C12": 19, "C13": 22, "C14": -3, "C24": 3, "C33": 99, "C44": 37, "C56": -3, "C66": 22}, "band_gap_eV": {"HSE06": 5.51, "DD-r²SCAN": 7.84, "r²SCAN": 4.22}, "gap_under_pressure_meV_per_GPa": {"HSE06": 56.0, "DD-r²SCAN": 51.3, "r²SCAN": 41.7}, "dipole_to_add_per_unit_charge_for_the_conduction_band_in_HSE06_eV": [2.2, 2.2, 1.5, 0.0, 0.0, 0.0]}, "states": [{"charge": -1, "net_spin_μB": 0, "structure_in_HSE06": {"point_group_within_0.1_Å": "2", "in_words": "One Y has 4 O at 2.09 to 2.10 Å, and lies 0.21 Å from a site of Ge, which in the perfect crystal has 4 neighbours at a mean 1.74 Å. The host's other largest moves are O by 0.49 Å, O by 0.48 Å, O by 0.34 Å and O by 0.33 Å.", "nearest_atoms_Å": ["Y 0.00 0.00 0.00", "O 1.97 0.21 -0.67", "O -0.78 1.83 0.66", "O -1.07 -0.86 -1.58", "O -0.23 -1.33 1.60", "O 2.54 0.38 -3.46", "O 4.35 -0.86 -1.50"]}, "Bader_charges_and_volumes_in_HSE06": "Y +2.27 e and 14.5 Å³; the perfect host's Ge +2.60 e and 7.5 Å³; the perfect host's O -1.30 e and 17.3 Å³", "elastic_dipole_eV": {"HSE06": [8.2, 4.4, 5.8, 0.4, -0.7, -3.3], "DD-r²SCAN": [7.5, 3.8, 5.2, 0.4, -0.8, -3.2], "r²SCAN": [6.8, 3.6, 5.0, 0.5, -0.9, -2.7]}, "relaxation_volume_Å3": {"HSE06": 26.7, "DD-r²SCAN": 23.2, "r²SCAN": 20.6}, "relaxation_volume_with_the_Fermi_level_at_the_conduction_band_Å3": {"HSE06": 17.7, "DD-r²SCAN": 15.0, "r²SCAN": 13.9}, "slopes_of_the_formation_energy": {"meV_per_%_of_biaxial_strain": {"(0 0 1)": {"HSE06": -99, "DD-r²SCAN": -92, "r²SCAN": -81}}, "meV_per_%_of_strain_under_uniaxial_stress": {"[1 0 0], [0 1 0]": {"HSE06": -61, "DD-r²SCAN": -57, "r²SCAN": -48}, "[1 1 0]": {"HSE06": 11, "DD-r²SCAN": 16, "r²SCAN": 15}}}}], "agreement_of_the_methods": "Each of the defect's volumes and slopes has 3 methods. Of the 5 that aren't close to zero, they agree on every sign, and their range is a median 21% of the largest size.", "series_in_HSE06": {"hydrostatic_pressure": {"volume_change_%": [-1.5, 0.0, 1.5], "pressure_GPa": [0.57, 0.0, -0.55], "band_gap_eV": [5.543, 5.513, 5.48], "charge_-1": {"change_in_formation_energy_meV": [91, 0, -96], "mean_distance_from_Y_to_its_4_nearest_O_Å": [2.095, 2.096, 2.096]}}, "biaxial_strain_on_(0 0 1)": {"strain_%": [-2.0, -1.0, 0.0, 1.0, 2.0], "stress_GPa": [-1.51, -0.73, 0.0, 0.7, 1.36], "volume_change_per_unit_strain": 1.55, "band_gap_eV": [5.557, 5.546, 5.513, 5.474, 5.432], "rise_of_the_valence_top_beyond_its_mean_slope_meV": [26, 3, 0, 0, 0], "charge_-1": {"change_in_formation_energy_meV": [156, 93, 0, -105, -217], "mean_distance_from_Y_to_its_4_nearest_O_Å": [2.096, 2.096, 2.096, 2.096, 2.096]}}, "uniaxial_stress_along_[1 0 0]_unless_another_is_named": {"strain_%": [-1.0, 0.0, 1.0], "stress_GPa": [-0.52, 0.0, 0.54], "volume_change_per_unit_strain": 0.58, "band_gap_eV": [5.525, 5.513, 5.498], "charge_-1": {"direction": ["[1 1 0]", null, "[1 0 0]"], "change_in_formation_energy_meV": [-10, 0, -66], "mean_distance_from_Y_to_its_4_nearest_O_Å": [2.096, 2.096, 2.096]}}}, "run_times": ["HSE06 relaxation and search for lower states of the perfect supercell, in the DFT code (126 atoms): 28 s on one H200.", "HSE06 relaxation and search for lower states, in the DFT code (126 atoms): 30 s on one H100.", "HSE06 relaxations and searches for lower states under strain of the perfect supercell, in the DFT code, 4 runs (126 atoms): 38 to 70 s each on one H200.", "HSE06 relaxations and searches for lower states under strain, in the DFT code (126 atoms): 147 s on one H100.", "DD-r²SCAN relaxation and search for lower states of the perfect supercell, in the DFT code (126 atoms): 34 s on one H200.", "DD-r²SCAN relaxation and search for lower states, in the DFT code (126 atoms): 37 s on one H100.", "r²SCAN relaxation and search for lower states of the perfect supercell, in the DFT code (126 atoms): 163 s on 8 vCPUs (AMD EPYC).", "r²SCAN relaxation and search for lower states, in the DFT code (126 atoms): 171 s on 8 vCPUs (AMD EPYC 9755)."]}